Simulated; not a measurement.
{"material": "Cmc2₁ Sr₂Nb₂O₇(010) on I-42d ZnSiAs₂(110)", "family": "junctions of semiconductors and insulators", "design": {"substrate": "ZnSiAs2", "film": "Sr2Nb2O7", "fit": 1}, "method": "One abrupt interface between two stoichiometric slabs in vacuum, at 0 K, with the film strained to the substrate. Each crystal was relaxed beforehand in r²SCAN+rVV10 in VASP. The learned potential PET-MAD ranked its faces and endings, and with D3 chose the arrangement, and but for a ferromagnet set the film's thinning and inner displacements and each slab's far face, which DFT holds as they are. r²SCAN+rVV10 in our DFT code (PAW, 480 eV, dipole correction) relaxed up to 6 Å on each side of the interface, and the same atoms of each slab alone, for up to three pairs of endings. The values are those of the pair with the highest work of separation less what its two cuts cost in the potential. Band edges are those of the unstrained bulk crystals in HSE06, plus any spin–orbit shift from r²SCAN in VASP, lined up by the atoms' potentials in each slab's middle, and followed to the interface along any field there.", "check_against_measurements": {"summary": "The valence offsets were compared with published measurements on 103 pairs, whatever face was measured, and the conduction offsets on 40, many of them derived from measured gaps. They were 0.91 and 0.93 eV off (root mean square). Half of the valence offsets were within 0.38 eV, but 19 missed by over 1 eV, and the worst by 3.9 eV. Sorted afterwards, those with a face that is said to be made neutral by a partly filled plane, or with a warning of a field, did no better than predicting no change, and those with a gap of over 6 eV were about 1.2 eV off. The work and the dipole are unchecked. About a fifth of the library was added after this comparison: most of its magnets, ordered alloys and semimetals, every crystal of over 24 atoms, and those with Pr, Nd or a noble gas.", "properties": {"valence offset": {"bar": "missed, with a mean error in a change of 0.92 eV, against a bar of 0.35 and 1.76 for predicting no change", "least_change_taken_as_resolved": "0.95 eV"}, "conduction offset": {"bar": "missed, with a mean error in a change of 0.70 eV, against a bar of 0.35 and 1.42 for predicting no change", "least_change_taken_as_resolved": "0.95 eV"}}}, "known_limit": "Our DFT code often warns that a k-mesh, which is shifted off Γ, lacks the crystal's symmetry. For 107 bulk crystals with that warning, the HSE06 gaps were within 0.1 eV of VASP's. Its effect on the slabs is untested.", "warnings": ["Nothing tests whether the two crystals would react, or whether this interface could be grown. Other faces, endings or oxygen contents can give very different values."], "caution": "Some of these results are doubtful; see the notes after them.", "substrate": {"formula": "ZnSiAs2", "space_group": "I-42d", "lattice_lengths_A": [5.592, 5.592, 10.902], "face": "(110)", "cells_in_the_ending": 1, "outer_planes_before_relaxing": "ZnSiAs₂, ZnSiAs₂ at 2.0 Å", "hse06_gap_eV": 1.69, "spin_orbit_coupling_included": true, "bare_ionisation_energy_eV": 5.37, "bare_electron_affinity_eV": 3.68}, "film": {"formula": "Sr2Nb2O7", "space_group": "Cmc2_1", "lattice_lengths_A": [3.961, 26.652, 5.713], "face": "(010)", "cells_in_the_ending": 1, "outer_planes_before_relaxing": "SrO, O at 0.4 Å, Nb at 1.4 Å, O at 1.7 Å", "hse06_gap_eV": 4.05, "spin_orbit_coupling_included": true, "bare_ionisation_energy_eV": 7.59, "bare_electron_affinity_eV": 3.53}, "fit": "2 cells of Sr₂Nb₂O₇(010) on 1 of ZnSiAs₂(110), with [10-1] along [1-11], in 43.1 Å² and 136 atoms; the film is strained by −0.2% and −4.6% in the plane and +2.0% along its normal", "values": {"valence_offset_eV": -3.69, "conduction_offset_eV": -1.34, "work_of_separation_J_per_m2": 1.01, "shortest_distance_across_A": 1.73, "interface_dipole_eV": -1.48, "alignment": "staggered (type II), with the lower conduction edge in Sr₂Nb₂O₇ and the higher valence edge in ZnSiAs₂"}, "standard_errors": {"valence_offset_eV": 0.2, "conduction_offset_eV": 0.2}, "definitions": {"valence_offset_eV": "The film's valence edge less the substrate's.", "conduction_offset_eV": "The film's conduction edge less the substrate's.", "work_of_separation_J_per_m2": "The energy to part the interface into two relaxed slabs, with the film still strained.", "shortest_distance_across_A": "The shortest distance between an atom of the substrate and one of the film.", "interface_dipole_eV": "How far joining raises the film's levels against the substrate's, from where a common vacuum level puts them.", "standard_errors": "Rough allowances for tied endings, a field in a slab or charge in r²SCAN's bands. They aren't statistical, and leave out the method's own error."}, "search": ["the learned potential PET-MAD, with D3's dispersion, relaxed 32 placings, and has a work of separation of 1.09 J/m² for this one", "ZnSiAs₂ ends, before relaxing and in one cell of its face, in ZnSiAs₂, ZnSiAs₂ at 2.0 Å", "Sr₂Nb₂O₇ ends, before relaxing and in one cell of its face, in SrO, O at 0.4 Å, Nb at 1.4 Å, O at 1.7 Å"], "other_endings": [], "bonding": "shortest distance across 1.73 Å (O–Si, the film's atom first); contacts within 1.17 times their covalent radii and 0.7 Å of both atoms' shortest: O–Si 2.3 per nm² at 1.73 Å, O–Zn 2.3 per nm² at 2.18 Å, Sr–As 4.6 per nm² at 3.04–3.05 Å", "structure": {"cell_A": [[6.734, 0.0, 0.0], [-2.091, 6.401, 0.0], [0.0, 0.0, 64.0]], "symbols": "As Zn Si As As Zn Si As As Zn Si As As Zn Si As As Zn Si As As Zn Si As As Zn Si As As Zn Si As As Zn Si As As Zn Si As As Zn Si As As Zn Si As O Sr O Nb O O O Nb Sr O O O O Sr Nb O O O Nb O Sr O O Sr O Nb O O O Nb Sr O O O O Sr Nb O O O Nb O Sr O O Sr O Nb O O O Nb Sr O O O O Sr Nb O O O Nb O Sr O O Sr O Nb O O O Nb Sr O O O O Sr Nb O O O Nb O Sr O", "substrate_atoms": 48, "positions_from_the_learned_potential_A": [[1.37, 3.94, 7.4], [-0.71, 3.01, 8.2], [1.56, 6.02, 8.23], [5.73, 0.6, 7.71], [2.27, 0.79, 9.7], [2.26, 3.27, 9.65], [-2.06, 6.39, 9.74], [4.59, 4.02, 9.84], [5.69, 0.82, 11.69], [3.38, 0.01, 11.76], [5.69, 3.18, 11.75], [1.19, 3.96, 11.77], [4.56, 3.96, 13.67], [6.73, 0.0, 13.72], [2.32, 3.2, 13.72], [2.29, 0.84, 13.77], [1.25, 4.04, 15.64], [5.69, 3.2, 15.69], [3.37, 0.0, 15.69], [5.6, 0.76, 15.74], [2.23, 0.76, 17.62], [2.32, 3.2, 17.67], [6.73, 0.0, 17.67], [4.61, 4.04, 17.72], [5.66, 0.84, 19.6], [3.37, 0.0, 19.65], [5.69, 3.2, 19.65], [1.19, 3.96, 19.7], [4.56, 3.96, 21.58], [6.73, 0.0, 21.63], [2.32, 3.2, 21.63], [2.29, 0.84, 21.68], [1.25, 4.04, 23.55], [5.69, 3.2, 23.6], [3.37, 0.0, 23.6], [5.6, 0.76, 23.65], [2.22, 0.78, 25.51], [2.31, 3.23, 25.65], [4.64, 6.4, 25.59], [4.62, 4.04, 25.58], [5.59, 0.84, 27.48], [3.29, 0.01, 27.54], [-1.01, 3.2, 27.49], [1.22, 3.98, 27.7], [4.62, 3.92, 29.39], [-1.97, 6.35, 29.36], [2.45, 3.06, 29.56], [2.36, 0.78, 29.59], [5.11, 3.57, 56.6], [2.89, 2.75, 55.91], [2.95, 5.14, 56.22], [1.71, 6.05, 55.28], [4.85, 1.32, 54.92], [4.63, 3.92, 53.87], [2.38, 5.56, 53.31], [3.75, 4.58, 52.38], [4.77, 1.39, 52.25], [2.52, 3.01, 52.16], [4.91, 3.72, 51.03], [2.69, 5.32, 50.62], [4.72, 1.42, 49.51], [2.57, 2.99, 49.41], [-0.74, 2.98, 49.27], [4.59, 3.95, 48.33], [2.45, 5.49, 47.81], [2.58, 2.96, 46.71], [3.89, 4.46, 46.44], [5.09, 3.59, 45.41], [0.68, 4.35, 45.16], [0.63, 1.94, 44.98], [4.01, 1.94, 43.08], [4.05, 4.35, 42.91], [1.73, 3.58, 42.65], [0.53, 4.47, 41.62], [-0.78, 2.97, 41.35], [3.49, 2.29, 40.26], [1.22, 3.95, 39.73], [2.62, 2.98, 38.8], [1.53, 6.19, 38.65], [3.67, 4.62, 38.55], [3.74, 2.12, 37.44], [1.53, 3.72, 37.03], [1.49, 6.2, 35.84], [3.73, 4.58, 35.9], [4.82, 1.36, 35.7], [3.38, 2.37, 34.78], [1.2, 3.84, 34.18], [1.5, 1.34, 32.98], [2.79, 2.88, 32.95], [4.15, 2.05, 32.18], [1.75, 6.02, 32.04], [2.0, 3.58, 31.13], [2.79, 0.37, 56.6], [-1.53, 5.95, 55.91], [0.63, 1.94, 56.22], [-0.61, 2.85, 55.28], [0.44, 4.52, 54.92], [2.31, 0.72, 53.87], [0.06, 2.36, 53.31], [1.43, 1.38, 52.38], [0.36, 4.59, 52.25], [-1.9, 6.22, 52.16], [2.58, 0.52, 51.03], [0.37, 2.12, 50.62], [0.31, 4.62, 49.51], [-1.84, 6.19, 49.41], [1.58, 6.18, 49.27], [2.27, 0.74, 48.33], [0.12, 2.29, 47.81], [-1.83, 6.16, 46.71], [1.57, 1.26, 46.44], [2.77, 0.38, 45.41], [5.09, 1.15, 45.16], [2.96, 5.14, 44.98], [-0.41, 5.14, 43.08], [1.73, 1.15, 42.91], [6.15, 0.38, 42.65], [4.94, 1.27, 41.62], [1.54, 6.17, 41.35], [-0.93, 5.5, 40.26], [5.64, 0.75, 39.73], [-1.79, 6.18, 38.8], [-0.79, 2.99, 38.65], [1.35, 1.42, 38.55], [-0.67, 5.32, 37.44], [5.94, 0.52, 37.03], [-0.88, 3.03, 35.94], [1.39, 1.38, 35.86], [0.37, 4.55, 35.68], [-1.01, 5.58, 34.79], [5.75, 0.79, 34.22], [3.6, 4.66, 33.24], [-1.7, 6.03, 32.87], [-0.46, 4.98, 32.13], [-0.32, 2.64, 31.55], [6.16, 0.2, 31.36]], "relaxed_positions_A": [[1.37, 3.94, 7.4], [-0.71, 3.01, 8.2], [1.56, 6.02, 8.23], [5.73, 0.6, 7.71], [2.27, 0.79, 9.7], [2.26, 3.27, 9.65], [-2.06, 6.39, 9.74], [4.59, 4.02, 9.84], [5.69, 0.82, 11.69], [3.38, 0.01, 11.76], [5.69, 3.18, 11.75], [1.19, 3.96, 11.77], [4.56, 3.96, 13.67], [6.73, 0.0, 13.72], [2.32, 3.2, 13.72], [2.29, 0.84, 13.77], [1.25, 4.04, 15.64], [5.69, 3.2, 15.69], [3.37, 0.0, 15.69], [5.6, 0.76, 15.74], [2.23, 0.76, 17.62], [2.32, 3.2, 17.67], [6.73, 0.0, 17.67], [4.61, 4.04, 17.72], [5.66, 0.84, 19.6], [3.37, 0.0, 19.65], [5.69, 3.2, 19.65], [1.19, 3.96, 19.7], [4.56, 3.96, 21.58], [6.73, 0.0, 21.63], [2.32, 3.2, 21.63], [2.29, 0.84, 21.68], [1.25, 4.04, 23.55], [5.69, 3.2, 23.6], [3.37, 0.0, 23.6], [5.6, 0.76, 23.65], [2.22, 0.78, 25.5], [2.31, 3.23, 25.64], [4.64, 6.4, 25.58], [4.61, 4.04, 25.58], [5.6, 0.84, 27.48], [3.28, 0.03, 27.54], [-1.03, 3.2, 27.49], [1.2, 3.99, 27.72], [4.61, 3.92, 29.4], [-1.94, 6.33, 29.34], [2.45, 3.07, 29.56], [2.37, 0.79, 29.61], [5.12, 3.57, 56.64], [2.89, 2.75, 55.95], [2.95, 5.14, 56.26], [1.71, 6.04, 55.33], [4.86, 1.32, 54.97], [4.63, 3.92, 53.91], [2.38, 5.55, 53.35], [3.75, 4.58, 52.43], [4.77, 1.39, 52.29], [2.52, 3.01, 52.2], [4.91, 3.72, 51.08], [2.69, 5.32, 50.67], [4.72, 1.42, 49.55], [2.58, 2.98, 49.46], [-0.74, 2.98, 49.31], [4.59, 3.94, 48.38], [2.45, 5.49, 47.86], [2.59, 2.96, 46.76], [3.89, 4.46, 46.49], [5.1, 3.58, 45.45], [0.68, 4.35, 45.2], [0.64, 1.94, 45.03], [4.01, 1.94, 43.13], [4.06, 4.35, 42.95], [1.74, 3.58, 42.7], [0.53, 4.46, 41.67], [-0.78, 2.96, 41.39], [3.49, 2.29, 40.3], [1.23, 3.94, 39.78], [2.62, 2.97, 38.84], [1.53, 6.18, 38.69], [3.68, 4.62, 38.6], [3.75, 2.12, 37.49], [1.53, 3.72, 37.08], [1.49, 6.2, 35.91], [3.73, 4.58, 35.92], [4.81, 1.36, 35.73], [3.4, 2.36, 34.8], [1.23, 3.82, 34.24], [1.51, 1.33, 33.01], [2.79, 2.88, 32.95], [4.17, 2.05, 32.22], [1.74, 6.03, 32.02], [2.01, 3.58, 31.16], [2.79, 0.37, 56.64], [-1.52, 5.95, 55.95], [0.63, 1.94, 56.26], [-0.61, 2.84, 55.33], [0.44, 4.52, 54.97], [2.31, 0.72, 53.91], [0.06, 2.35, 53.35], [1.43, 1.37, 52.43], [0.36, 4.59, 52.29], [-1.89, 6.21, 52.2], [2.59, 0.52, 51.08], [0.37, 2.12, 50.67], [0.31, 4.62, 49.55], [-1.84, 6.18, 49.46], [1.58, 6.18, 49.31], [2.27, 0.74, 48.38], [0.13, 2.29, 47.86], [-1.83, 6.16, 46.76], [1.57, 1.26, 46.49], [2.77, 0.38, 45.45], [5.09, 1.15, 45.2], [2.96, 5.14, 45.03], [-0.41, 5.14, 43.13], [1.73, 1.15, 42.95], [6.15, 0.38, 42.7], [4.94, 1.26, 41.67], [1.54, 6.16, 41.39], [-0.92, 5.49, 40.3], [5.64, 0.74, 39.78], [-1.79, 6.18, 38.84], [-0.79, 2.98, 38.69], [1.35, 1.42, 38.6], [-0.67, 5.32, 37.49], [5.95, 0.52, 37.08], [-0.88, 3.03, 36.0], [1.39, 1.38, 35.87], [0.37, 4.55, 35.71], [-1.0, 5.57, 34.82], [5.76, 0.78, 34.28], [3.59, 4.65, 33.27], [-1.7, 6.01, 32.89], [-0.45, 4.95, 32.18], [-0.33, 2.63, 31.48], [6.18, 0.19, 31.38]], "largest_force_eV_per_A": 0.043}, "notes_on_the_results": {"warnings": ["In the slab of Sr₂Nb₂O₇, the elements' potentials have shifted from the bulk's by amounts that differ by 0.28 eV, and their mean places its edges.", "In r²SCAN's narrower gaps the two crystals' bands overlap, so charge that passes between them may make the offsets too small."]}, "run_times": ["structure search with the learned potential PET-MAD and D3 (136 atoms): 353 s on 16 vCPUs (AMD EPYC).", "r²SCAN+rVV10 potentials and edges of a bulk crystal in our DFT code, 2 runs (8 to 22 atoms): 8 s each on 16 vCPUs (AMD EPYC).", "HSE06 band edges of a bulk crystal in our DFT code (8 atoms): 18 s on 16 vCPUs (Intel Xeon).", "HSE06 band edges of a bulk crystal in our DFT code (22 atoms): 18 s on 60 vCPUs (AMD EPYC).", "r²SCAN+rVV10 relaxation of a slab in our DFT code, 3 runs (48 to 136 atoms): 76 to 718 s each on 16 vCPUs (AMD EPYC, Intel Xeon).", "r²SCAN+rVV10 single point of a slab in our DFT code, 3 runs (48 to 136 atoms): 52 to 266 s each on 16 vCPUs (AMD EPYC, Intel Xeon)."]}